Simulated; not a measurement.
{"formula": "Gd2Re2C3", "space_group": "C2/m", "property": "magnetic ground state among collinear orders", "method": {"name": "r²SCAN", "program": "dft", "known_error": "On compounds whose moments are Gd's in our tests, it told rightly whether a magnet has a net moment or is an antiferromagnet in 74 of 88, and gave a net moment to 14 of the 68 antiferromagnets. Its competing phases and elements may have used any of our builds. Put on one zero, their energies agreed within 0.13 meV per atom in nine of ten, but about one magnetic run in fifty ended in another state."}, "notes": ["The moments are spins alone, and a site's is that within a sphere whose radius is about 0.4 of its atom's shortest bond.", "The values with spin–orbit coupling rest on a further run, with no atom moved and the spins started along c. All the others leave it out.", "r²SCAN can choose the wrong magnetic order in a metal."], "caution": "Some of these results are doubtful; see the notes after them.", "structure": {"cell": {"a": 11.878, "b": 3.31, "c": 5.734, "beta": 115.34}, "sites": [["Gd", "4i", 0.3924, 0, 0.1885], ["Re", "4i", 0.1579, 0, 0.3204], ["C", "2a", 0, 0, 0], ["C", "4i", 0.2498, 0, 0.7308]], "relaxed_in": "r²SCAN", "starting_structure": "a guess, made by putting other elements into another crystal's structure, and relaxing or resizing it with learned potentials"}, "values": {"magnetic_order": "antiferromagnetic", "kind_of_order_is_decided_in_this_method": true, "net_moment_μB_per_formula_unit": 0.0, "site_moments_μB": {"Gd": [6.95, -6.95], "Re": [0.04, -0.04]}, "with_spin_orbit": {"sizes_of_spin_moments_μB": {"Gd": 6.92}}, "without_it_on_the_same_k_points": {"sizes_of_spin_moments_μB": {"Gd": 6.95}}, "list_of_orders": [{"order": "the ground state's order (spins opposed in none of the Gd–Gd pairs at 3.31 Å, none at 3.40 Å, all at 3.54 Å and all at 3.98 Å)", "energy_meV_per_magnetic_atom": -8.3}, {"order": "parallel spins", "energy_meV_per_magnetic_atom": 0}, {"order": "spins opposed in half of the Gd–Gd pairs at 3.31 Å, none at 3.40 Å, 1/4 at 3.54 Å and half at 3.98 Å", "energy_meV_per_magnetic_atom": 7.1}, {"order": "spins opposed in none of the Gd–Gd pairs at 3.31 Å, all at 3.40 Å, all at 3.54 Å and all at 3.98 Å", "energy_meV_per_magnetic_atom": 7.2}, {"order": "spins opposed in all of the Gd–Gd pairs at 3.31 Å, none at 3.40 Å, half at 3.54 Å and all at 3.98 Å", "energy_meV_per_magnetic_atom": 9.3}]}, "ground_state": {"method": "r²SCAN", "program": "dft", "energy_above_hull_meV_per_atom": 0}, "notes_on_the_results": {"notes": ["By their coarse meshes of k-points, the list's energies can be several meV off.", "Spins are parallel out to 3.39 Å, and opposed in all of the Gd–Gd pairs at 3.55 Å and in all at 3.99 Å. The spins form (001) layers 1.9 to 3.2 Å apart, two up and two down.", "This is the lowest state found from 13 collinear starts. The list's distances and energies, per Gd, are from rougher runs with fewer k-points, on the structure relaxed from parallel spins. With the two compared states relaxed and with the full k-points, this state lies 9.7 meV per Gd below parallel spins. The list leaves out further states, from +8.2 up."]}}